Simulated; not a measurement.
{"formula": "Hf2Ni3Sn2", "space_group": "R3m", "property": "orbital make-up of the electronic states", "method": {"name": "r²SCAN, with Löwdin's projections of the states", "program": "our DFT code", "known_error": "In our tests on 61 crystals, our DFT code and VASP agreed within 0.05 eV on a centre and 1 point on a share nine times in ten, but another choice of orbitals often changes a share by 10 to 60% of itself, and typically moves a centre by 0.1 eV, or by 0.3 for an early metal's d and 0.7 for a metal's p."}, "notes": ["Our DFT code projects the states on free atoms' orbitals, made orthogonal by Löwdin's method, and our own script averages over energy, so counts and shares are approximate.", "A shell's centre is the mean energy of the middle 80% of its filled states, over all its element's atoms, and its marks are the means around their 10% and 90% points. Its count includes its share of the bonds, so a formally empty shell has one too.", "Energies are from the Fermi level, and states are counted down to −12 eV, or −17 for Hf 5d, Sn 5s and Sn 5p. A shell may have gaps between its marks, so its centre is a mean and needn't be a level. Weight in a distant band can pull a mark far out, and the centre too.", "Densities of states are of both spins, and are converged to about 5%, except beside narrow peaks and in dips. Those at the Fermi level are averaged over about 0.1 eV, so beside a steep edge they take in its tail.", "The rest of the states lies in shells that aren't named, such as most elements' outer s, or in no orbital, as between the atoms. Most metals' empty p shells aren't projected on, so their neighbours' counts and shares take in part of that weight.", "These states are calculated without spin–orbit coupling, which would split Hf 5d and Sn 5p."], "structure": {"cell": {"a": 4.349, "c": 21.405}, "sites": [["Hf", "3a", 0, 0, 0], ["Hf", "3a", 0, 0, 0.4946], ["Ni", "3a", 0, 0, 0.1217], ["Ni", "3a", 0, 0, 0.6227], ["Ni", "3a", 0, 0, 0.8763], ["Sn", "3a", 0, 0, 0.2491], ["Sn", "3a", 0, 0, 0.7461]], "relaxed_in": "r²SCAN", "starting_structure": "a guess, made by putting other elements into a known structure and scaling its cell"}, "values": {"filled_shells": {"Hf 5d": {"electrons_per_atom": 3.2, "centre_eV": -2.89, "lower_mark_eV": -6.5, "upper_mark_eV": -0.7}, "Ni 3d": {"electrons_per_atom": 8.9, "centre_eV": -2.27, "lower_mark_eV": -3.5, "upper_mark_eV": -1.0}, "Sn 5s": {"electrons_per_atom": 1.3, "centre_eV": -8.64, "lower_mark_eV": -10.0, "upper_mark_eV": -4.8}, "Sn 5p": {"electrons_per_atom": 3.2, "centre_eV": -3.7, "lower_mark_eV": -6.0, "upper_mark_eV": -1.1}}, "states_at_the_fermi_level_per_eV_per_atom": 0.4, "mean_states_per_eV_per_atom_in_ranges_from_the_fermi_level": {"−1.5 to 0 eV": 0.63, "−0.3 to 0 eV": 0.49, "0 to 0.3 eV": 0.28, "0 to 1.5 eV": 0.34}, "shares_at_the_fermi_level_percent": {"Ni 3d": 46, "Hf 5d": 37, "Sn 5p": 11, "Sn 5s": 1, "the rest": 6}, "states_at_the_fermi_level_per_eV_per_atom_of_its_element": {"Hf 5d": 0.51, "Ni 3d": 0.42, "Sn 5s": 0.009, "Sn 5p": 0.16}}, "ground_state": {"method": "r²SCAN", "program": "our DFT code", "energy_above_hull_meV_per_atom": 83, "magnetic_order": "none"}, "notes_on_the_results": {"notes": ["Within 1.5 eV of the Fermi level the density of states, per eV and atom and averaged over about 0.1 eV, is highest (1.63) at the lower end of that range. Within 1.5 eV of the Fermi level it is lowest (0.14) at −0.90 eV."]}, "run_times": {"this_property": ["Our DFT code, r²SCAN single point with density of states (7 atoms, 10×10×10 k-mesh, 18×18×18 k-mesh for the density of states): 63 s on 16 vCPUs (AMD EPYC)."]}}